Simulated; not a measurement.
{"formula": "Bi(SeO3)Br", "space_group": "P2_12_12_1", "property": "orbital make-up of the electronic states", "method": {"name": "r²SCAN, with Löwdin's projections of the states", "program": "our DFT code", "known_error": "In our tests on 61 crystals, our DFT code and VASP agreed within 0.05 eV on a centre and 1 point on a share nine times in ten, but another choice of orbitals often changes a share by 10 to 60% of itself, and typically moves a centre by 0.1 eV, or by 0.3 for an early metal's d and 0.7 for a metal's p."}, "notes": ["Our DFT code projects the states on free atoms' orbitals, made orthogonal by Löwdin's method, and our own script averages over energy, so counts and shares are approximate.", "A shell's centre is the mean energy of the middle 80% of its filled states, over all its element's atoms, and its marks are the means around their 10% and 90% points. Its count includes its share of the bonds, so a formally empty shell has one too.", "What a shell has below the lowest energy that is counted, as in the 2s bands of N, O and F, is left out, so its count can be short.", "Energies are from the valence-band top, and states are counted down to −12 eV, or −17 for Bi 6s. A shell may have gaps between its marks, so its centre is a mean and needn't be a level. Weight in a distant band can pull a mark far out, and the centre too.", "The shares of the highest filled and the lowest empty state are means over any states that are degenerate with them. Those within 0.3 eV can differ, since a flatter band nearby can outweigh that state.", "The rest of the states lies in shells that aren't named, such as most elements' outer s, or in no orbital, as between the atoms.", "These states are calculated without spin–orbit coupling, which would split Bi 6p, Br 4p and Se 4p.", "The remaining notes are on the crystal's structure and ground state.", "With spin–orbit coupling a gap in r²SCAN is usually too narrow, so it needn't be nearer the real one than the gap without."], "structure": {"cell": {"a": 6.663, "b": 8.153, "c": 8.623}, "sites": [["Bi", "4a", 0.038, 0.1965, 0.3256], ["Se", "4a", 0.1609, 0.0898, 0.9471], ["Br", "4a", 0.2297, 0.5099, 0.8572], ["O", "4a", 0.1142, 0.8947, 0.3515], ["O", "4a", 0.175, 0.8799, 0.9679], ["O", "4a", 0.2344, 0.1555, 0.1268]], "relaxed_in": "r²SCAN", "starting_structure": "a guess, made by putting other elements into another crystal's structure, and relaxing or resizing it with learned potentials"}, "values": {"filled_shells": {"Bi 6s": {"electrons_per_atom": 1.9, "centre_eV": -8.32, "lower_mark_eV": -11.3, "upper_mark_eV": -1.3}, "Bi 6p": {"electrons_per_atom": 1.4, "centre_eV": -3.37, "lower_mark_eV": -6.0, "upper_mark_eV": -1.4}, "Se 4p": {"electrons_per_atom": 2.1, "centre_eV": -4.68, "lower_mark_eV": -6.3, "upper_mark_eV": -1.2}, "Br 4p": {"electrons_per_atom": 5.4, "centre_eV": -1.21, "lower_mark_eV": -2.9, "upper_mark_eV": -0.4}, "O 2p": {"electrons_per_atom": 4.9, "centre_eV": -2.64, "lower_mark_eV": -6.4, "upper_mark_eV": -0.6}}, "shares_within_0.3_eV_of_the_valence_band_top_percent": {"O 2p": 53, "Br 4p": 26, "Bi 6s": 7, "Se 4p": 5, "Bi 6p": 1, "the rest": 6}, "shares_within_0.3_eV_of_the_conduction_band_bottom_percent": {"Bi 6p": 51, "Se 4p": 16, "Br 4p": 11, "O 2p": 7, "Bi 6s": 1, "the rest": 14}, "shares_of_the_highest_filled_state_percent": {"O 2p": 50, "Br 4p": 27, "Bi 6s": 8, "Se 4p": 5, "Bi 6p": 1, "the rest": 8}, "shares_of_the_lowest_empty_state_percent": {"Bi 6p": 51, "Se 4p": 19, "Br 4p": 10, "O 2p": 5, "the rest": 14}}, "ground_state": {"method": "r²SCAN", "program": "our DFT code", "energy_above_hull_meV_per_atom": 0, "magnetic_order": "none"}, "notes_on_the_results": {"notes": ["The remaining notes are on the crystal's structure and ground state.", "Without spin–orbit coupling, a wide gap in r²SCAN of an oxide of Bi is typically within about 10% of the measured edge of absorption."]}, "run_times": {"this_property": ["Our DFT code, r²SCAN single point with density of states (24 atoms, 36 k-points, 441-point k-mesh for the density of states): 1.8 min on 16 vCPUs (Intel Xeon)."]}}